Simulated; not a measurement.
{"title": "Re dissolved in Ta₅N₆", "series": ["Guests in Ta₅N₆, between the sites", "Guests in Ta₅N₆, on the Ta site", "Re in conducting nitrides, between the sites", "Re in conducting nitrides, on a metal's site"], "method": "Plane-wave PAW DFT in our DFT code, in a neutral periodic cell of the ideal crystal, of fixed size, at 0 K, with no zero-point energy or spin–orbit coupling. The learned potentials PET-MAD-S 1.6 and PET-OMat-S 1.0 proposed starting structures, and give none of the values. r²SCAN relaxed them with quicker settings: a 2×2×1 k-mesh, a smearing of 0.2 eV, coarser grids, larger cores for a host's late metals, and plane waves that fade out around 390 eV. r²SCAN's energies are single points at those structures, on a 7×7×3 mesh (interpolated from a coarser one) with that cutoff at 510 eV and a search for lower electronic and magnetic states, and are extrapolated from a smearing of 0.1 eV to none. PBEsol, RPBE and optB86b-vdW gave single points on the coarse mesh, with spin only where r²SCAN has moments and with those structures stretched to each one's own lattice, and take r²SCAN's correction for the mesh. Tantalum has 13 valence electrons.", "definitions": "A solution energy is that of putting one guest atom in the crystal, and is positive where that costs energy. The guest comes from hexagonal close-packed Re. A removed host atom joins its own pure element (body-centred cubic Ta; N₂ gas), so energies for different sites aren't for one equilibrium. A relaxation volume is by how much the defect would swell the crystal at a fixed shape (which the bulk modulus also assumes), from the cell's pressure. The strain energy is roughly what that swelling would take off the solution energy, and hasn't been taken off.", "known_errors": "These solution energies haven't been checked against measurements. In tests, a final mesh 1.6 times as dense moved 9 solution energies by 0.03 eV on average (0.9% of their size, and 0.06 eV at most). Cells of twice the size moved 15 solution energies by 0.05 eV on average (1.4% of their size, and 0.19 eV at most). VASP in our DFT code's place moved 9 solution energies by 0.01 eV on average (0.3% of their size, and 0.03 eV at most).", "host": {"name": "Ta₅N₆", "structure": "Nb₅N₆ type, with ordered metal vacancies", "space_group": "P6_3/mcm (193)", "r²SCAN lattice constants, Å": [5.186, 5.186, 10.42], "r²SCAN bulk modulus, GPa": 306, "supercell": "176 sites, at least 10.37 Å from their images", "formation energy, eV per atom": {"r²SCAN": -1.3, "PBEsol": -1.31, "RPBE": -0.93, "optB86b-vdW": -1.3}, "r²SCAN mean Bader charges, e": {"Ta": 2.05, "N": -1.71}}, "sites": {"on the Ta site": {"solution energy, eV": {"against pure Ta": {"r²SCAN": 2.57, "PBEsol": 2.98, "RPBE": 2.69, "optB86b-vdW": 2.85}}, "agreement": "r²SCAN, PBEsol, RPBE and optB86b-vdW put it from 2.57 to 2.98 eV, a spread of 16% of r²SCAN's value.", "in r²SCAN": {"guest's nearest atoms' distances, Å": {"N": [2.18, 2.18, 2.18, 2.18, 2.18, 2.18], "Ta": [2.74, 2.74, 2.74]}, "guest's Bader charge, e": 1.23, "guest's Bader volume, Å³": 12.8, "guest's moment, μB": 0.0, "relaxation volume, Å³": 0.1, "those distances in the perfect crystal, Å": {"N": [2.13, 2.13, 2.13, 2.13, 2.13, 2.13]}, "guest's distance from the site, Å": 0.0, "largest move of a host atom, Å": 0.26, "strain energy of the fixed cell, eV": 0.0, "atoms around the guest (x y z from it, Å)": "N -1.70 0.01 -1.36; N -0.86 1.47 1.36; N -0.84 -1.48 1.36; N 0.86 1.47 -1.36; N 1.70 0.01 1.36; N 0.84 -1.48 -1.36; Ta 0.00 -2.74 0.00; Ta 2.37 1.37 0.00; Ta -2.37 1.37 0.00; Ta 0.91 -1.51 2.65; Ta -0.91 -1.51 -2.65; Ta 0.85 1.54 2.65; Ta 1.76 -0.03 -2.65; Ta -1.76 -0.03 2.65; Ta -0.85 1.54 -2.65", "each Wyckoff site's energy over the lowest, with the quicker settings, eV": [["4d", 0.0], ["6g", 1.29]]}}, "added, as an interstitial": {"solution energy, eV": {"r²SCAN": 4.4, "PBEsol": 4.18, "RPBE": 4.62, "optB86b-vdW": 4.17}, "agreement": "r²SCAN, PBEsol, RPBE and optB86b-vdW put it from 4.17 to 4.62 eV, a spread of 10% of r²SCAN's value.", "in r²SCAN": {"form": "The guest lies off the sites, 2.0 Å from the nearest.", "guest's nearest atoms' distances, Å": {"N": [2.1, 2.11, 2.17, 2.18, 2.25, 2.25], "Ta": [2.67]}, "guest's Bader charge, e": 1.14, "guest's Bader volume, Å³": 12.3, "guest's moment, μB": 0.0, "relaxation volume, Å³": 7.3, "atoms around the guest (x y z from it, Å)": "N 0.64 1.38 -1.45; N 1.55 -0.11 1.43; N 0.60 -1.63 -1.29; N -1.10 1.36 1.29; N -1.90 -0.11 -1.20; N -1.05 -1.58 1.21; Ta 2.28 1.40 0.00; Ta 2.32 -1.56 -0.02; Ta -0.15 2.79 0.02; Ta 1.46 -0.13 -2.73; Ta 0.62 1.35 2.74; Ta 0.62 -1.59 2.70; Ta -1.10 1.34 -2.70; Ta -1.92 -0.12 2.66; Ta -1.09 -1.60 -2.66; Ta -0.23 -3.30 0.02; Ta -2.98 1.48 -0.02; Ta -2.94 -1.68 0.00; N 3.13 -0.12 -1.33; N 1.47 2.82 1.37", "strain energy of the fixed cell, eV": 0.03}}}, "notes_on_the_results": {"doubts": ["In r²SCAN this ideal crystal would gain by forming vacancies at any chemical potentials, so a real one probably differs from it, and nothing is given for an equilibrium."]}, "run_times": ["r²SCAN relaxation of the perfect supercell, in our DFT code (176 atoms): 78 s on 16 vCPUs (AMD EPYC).", "r²SCAN single points at the full cutoff, on the fine mesh with a search for lower electronic states, and on the coarse mesh, in our DFT code (176 atoms): 936 s on 32 vCPUs (Intel Xeon).", "single points in PBEsol, RPBE, optB86b-vdW, in our DFT code (176 atoms): 136 s on 8 vCPUs (AMD EPYC).", "relaxations of a reference crystal or molecule in each functional, in our DFT code, 8 runs (1 to 22 atoms): 5 to 45 s each on 8 vCPUs (AMD EPYC).", "a search for single sites' forms with the learned potential PET-MAD-S 1.6, which only proposes structures (176 atoms): 201 s on 4 vCPUs (AMD EPYC).", "r²SCAN relaxations of one site, in our DFT code (176 atoms): 732 s on 8 vCPUs (AMD EPYC 9755).", "r²SCAN single points at the full cutoff, on the fine mesh with a search for lower electronic states, and on the coarse mesh, in our DFT code, 5 runs (176 to 177 atoms): 34 to 41 s each on one H100.", "single points in PBEsol, RPBE, optB86b-vdW, in our DFT code, 2 runs (176 to 177 atoms): 11 to 47 s each on one H100.", "a search for forms and paths with the learned potential PET-MAD-S 1.6, which only proposes structures (177 atoms): 6,422 s on 8 vCPUs (Intel Xeon).", "a stretch of the search for the lowest path, which is many r²SCAN relaxations and elastic bands, in our DFT code, 2 runs (177 atoms): 840 to 1,685 s each on one H100.", "a search for forms and paths with the learned potential PET-OMat-S 1.0, which only proposes structures (177 atoms): 6,665 s on 8 vCPUs (Intel Xeon)."]}